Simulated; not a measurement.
{"formula": "MnGa5", "space_group": "I4/mcm", "property": "altermagnetism and spin splitting", "method": {"name": "r²SCAN", "program": "dft", "known_error": "Its classing of a given order agreed with a second analysis for all 137 antiferromagnets in our tests, so it is as sure as the calculated order and structure."}, "notes": ["In the calculated order, spins are opposed in all of the Mn–Mn pairs at 4.55 Å and in none at 4.88 Å. The real crystal's pattern can be another.", "The remaining notes are on the crystal's structure and ground state.", "r²SCAN can give a metal moments that are too large, or that the real one lacks, and can choose the wrong order."], "structure": {"cell": {"a": 6.44, "c": 9.763}, "sites": [["Mn", "4a", 0, 0, 0.25], ["Ga", "4c", 0, 0, 0], ["Ga", "16l", 0.1541, 0.6541, 0.143]], "relaxed_in": "r²SCAN", "starting_structure": "a guess, made by putting other elements into another crystal's structure, and relaxing or resizing it with learned potentials"}, "values": {"is_altermagnet": false, "largest_spin_moment_within_a_sphere_μB": 2.92}, "ground_state": {"method": "r²SCAN", "program": "dft", "energy_above_hull_meV_per_atom": 89, "magnetic_order": "antiferromagnetic"}, "notes_on_the_results": {"notes": ["It isn't an altermagnet, since a translation takes one spin's atoms to the other's, which makes the two spins' bands the same at every k-point. None of the orders that were searched is one."]}}